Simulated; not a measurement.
{"title": "The binding of C–O pairs in CuAl₂", "host": {"structure": "the θ phase", "space_group": "I4/mcm (140)", "sites_in_the_supercell": 96, "its_shortest_side_Å": 12.0}, "method": "Plane-wave PAW DFT in VASP 6.6.1, at 0 K and with no zero-point energy, in one periodic supercell of the ideal crystal. The learned potential PET-MAD proposed starts, and r²SCAN relaxed them. PBEsol and RPBE are single points on those structures, scaled to each one's own volume, and might themselves prefer others. All three share r²SCAN's corrections for a denser k-mesh and for elastic images. Relaxations were at a fixed lattice, at 420 eV on a 2×2×2 shifted mesh. The pairs' began shaken, and any symmetry that they nearly ended with was then made exact. The guests' values are from final single points at 500 eV, on a 4×4×4 shifted mesh, with Gaussian smearing of 0.2 eV extrapolated to none. The denser mesh is 6×6×6 shifted, with r²SCAN's density held, so VASP warns of its stress and forces, which aren't used. The ratios of the host's axes are r²SCAN's in our DFT code, another code. The potential relaxed 35 placings of the pair, and r²SCAN 5 of those: the nearest few, and the potential's lowest. So a lower form, or a bound one further apart, can have been missed. Of the forms that the potential's lowest led to, 1 lay over 0.12 eV above r²SCAN's lowest at the relaxations' settings, and went no further. Sites are compared without the correction for images, in the limit where the host is rich in Al, and another composition can favour another site. No run with a guest had spin.", "definitions": "A binding energy is the total energy of the two lone guests' cells, less that of the pair's cell and the perfect one, so it's positive where they attract. It's corrected for each cell's elastic energy with its periodic images, by point dipoles in an anisotropic continuum, from r²SCAN's stresses and stiffness in all three methods. Each guest is on the site that r²SCAN found lowest for it alone, of those listed as tried, and may shift in a pair. Only the lowest place of each sort is given, and another, such as a second kind of void, can lie within 0.03 eV. The host lacks only the atoms that the guests replace. No further vacancy, antisite or third guest takes part, and nothing precipitates, though any of those may lie far lower. Spins are collinear, with no spin–orbit coupling. A relaxation volume is that by which the free crystal would swell, and a moment is that in the atom's own sphere. A guest's neighbours are the host's atoms up to 0.35 Å beyond its nearest. A lone guest's offset of under 0.1 Å from its site may only be left from a shaken start.", "lab_check": "Pairs in compounds haven't been checked against measurements.", "known_errors": "The cell's size is probably the largest error. Going from 108 to 256 atoms moved r²SCAN's binding energy of the closest pair by 0.004 eV (2%) for Al–Al in Cu and 0.005 (10%) for Cu–Cu in Al, but by 0.08 (48%) for Ti–O in Al, whose greatest fell by 0.06 (60%). So one of under about 0.1 eV may be the cell's, even where the methods agree. Relaxing at the coarser settings can leave 0.02 eV, which is 20% of a weak binding of 0.1 eV. In five cases, denser meshes moved r²SCAN's by up to 0.024 eV (at most 14% of a case's largest), and the other two methods', with the shared correction, by up to 0.04 (at most 42%). In two, a higher cutoff with harder datasets moved them by up to 0.008 eV (5%). Those tests moved a lone guest's relaxation volume by up to 1.3 Å³ (20%). A harder search with the same potential, from another seed, found no lower pair in 6 of 6 cases. All these tests were in Al or Cu, but for one of the self-consistent mesh in Mo. Halving the smearing moves a binding energy by 0.005 eV on average (5% of a weak one), and by up to 0.025. No second code has repeated these values.", "host's_volume_per_atom_Å³": {"r²SCAN": 14.35, "PBEsol": 14.46, "RPBE": 15.27}, "lone_guests_in_r²SCAN": {"C": {"site": "between the sites", "other_sites_tried_eV_above_it": {"off-centre in a vacancy of Al": 1.33, "off-centre in a vacancy of Cu": 1.42}, "neighbours_Å": "4 Al at 1.96", "Bader_charge": -2.62, "relaxation_volume_Å³": 7.5, "principal_elastic_dipoles_eV": [4.5, 4.5, 7.0]}, "O": {"site": "between the sites", "other_sites_tried_eV_above_it": {"off-centre in a vacancy of Al": 1.06, "between the sites, 2.9 Å from a vacancy of Cu": 0.55}, "neighbours_Å": "4 Al at 1.92", "Bader_charge": -1.82, "relaxation_volume_Å³": 5.4, "principal_elastic_dipoles_eV": [0.9, 5.5, 5.5]}}, "pairs": [{"distance_Å": 2.75, "binding_energy_eV": {"r²SCAN": -0.059, "PBEsol": -0.019, "RPBE": 0.018}, "of_which_the_corrections_eV": {"for_images": 0.009, "to_the_densest_mesh": 0.052}, "r²SCAN": {"shared_neighbours": 2, "change_in_relaxation_volume_Å³": 0.7, "host's_largest_move_Å": 0.25, "C": {"neighbours_Å": "2 Al at 1.95, 1 Al at 1.97, 1 Al at 1.99", "Bader_charge": -2.55}, "O": {"neighbours_Å": "2 Al at 1.83, 1 Al at 1.95, 1 Al at 1.96", "Bader_charge": -1.81}}}, {"distance_Å": 3.5, "binding_energy_eV": {"r²SCAN": 0.12, "PBEsol": 0.135, "RPBE": 0.086}, "of_which_the_corrections_eV": {"for_images": 0.011, "to_the_densest_mesh": -0.003}, "r²SCAN": {"shared_neighbours": 1, "change_in_relaxation_volume_Å³": -0.3, "host's_largest_move_Å": 0.51, "C": {"neighbours_Å": "1 Al at 1.94, 2 Al at 2.01, 2 Al at 2.13", "Bader_charge": -2.9}, "O": {"neighbours_Å": "1 Al at 1.92, 2 Al at 1.93, 1 Al at 1.98", "Bader_charge": -1.82}}}, {"distance_Å": 4.61, "binding_energy_eV": {"r²SCAN": -0.05, "PBEsol": -0.027, "RPBE": -0.057}, "of_which_the_corrections_eV": {"for_images": 0.01, "to_the_densest_mesh": 0.007}, "r²SCAN": {"shared_neighbours": 0, "change_in_relaxation_volume_Å³": -0.3, "host's_largest_move_Å": 0.35, "C": {"neighbours_Å": "1 Al at 1.94, 2 Al at 1.97, 1 Al at 2.01", "Bader_charge": -2.65}, "O": {"neighbours_Å": "1 Al at 1.90, 3 Al at 1.92", "Bader_charge": -1.83}}}, {"distance_Å": 4.82, "binding_energy_eV": {"r²SCAN": -0.016, "PBEsol": 0.013, "RPBE": 0.001}, "of_which_the_corrections_eV": {"for_images": 0.011, "to_the_densest_mesh": 0.022}, "r²SCAN": {"shared_neighbours": 0, "change_in_relaxation_volume_Å³": 0.2, "host's_largest_move_Å": 0.24, "C": {"neighbours_Å": "1 Al at 1.95, 2 Al at 1.96, 1 Al at 1.97", "Bader_charge": -2.64}, "O": {"neighbours_Å": "1 Al at 1.90, 3 Al at 1.92", "Bader_charge": -1.83}}}], "greatest_binding_energy_of_these_eV": {"r²SCAN": 0.12, "PBEsol": 0.135, "RPBE": 0.086}, "the_methods'_agreement": {"the_closest_form": "repels in r²SCAN; is within 0.02 eV of no binding in PBEsol and RPBE", "each_method's_lowest_form": "attracts in r²SCAN, PBEsol and RPBE", "methods_that_prefer_another_form_than_r²SCAN's_by_over_0.02_eV": "none"}, "pairing_constant": {"about": "The number of pairs over the product of the lone guests' numbers, all three counted per host atom, in a dilute solution at equilibrium. It's summed over the listed forms that bind, each by its number of orientations, and has no vibrational or magnetic entropy, so it's good only to an order of magnitude at best. It's less sure where a lone guest rattles on its site, as F does in Cu, whose 24 orientations could as well count as one. The guests may not move fast enough to reach it.", "log10_at_100_°C": {"r²SCAN": 2.7, "PBEsol": 2.9, "RPBE": 2.3}, "log10_at_400_°C": {"r²SCAN": 2.0, "PBEsol": 2.1, "RPBE": 1.9}}, "atoms_near_r²SCAN's_lowest_pair_Å": "C 0.00 0.00 0.00; O 2.48 -2.48 0.10; Al 1.34 -1.34 -0.97; Al 3.72 -1.51 1.22; Al 1.51 -3.72 1.22; Al 0.59 -0.59 1.74; Al 3.61 -3.61 -1.07; Al 0.74 1.47 -1.15; Al -1.47 -0.74 -1.15; Al -1.27 1.27 1.13; Cu -0.54 -2.78 0.11; Cu 2.78 0.54 0.11; Cu 5.64 -2.63 0.07; Cu 2.63 -5.64 0.07; Al 0.51 -4.77 -1.17; Al 4.77 -0.51 -1.17; Al -2.50 -1.77 1.35; Al 1.77 2.50 1.35; Al 4.73 -4.73 1.26; Cu -0.37 3.38 0.07; Cu -3.38 0.37 0.07", "doubts": ["Some of these results are doubtful; see the notes after them."], "notes_on_the_results": {"doubts": ["At 2.75 and 4.82 Å, the correction to the densest mesh is over half the size of r²SCAN's binding energy, and a denser one could change it again. The methods share that correction, so their agreement doesn't test it."]}, "run_times": ["a reference's energy against its size, by r²SCAN in VASP, 3 runs (4 to 6 atoms): 88 to 1,612 s each on 32 vCPUs (AMD EPYC).", "a reference's energy against its size, by PBEsol in VASP (6 atoms): 805 s on 32 vCPUs (AMD EPYC).", "a reference's energy against its size, by RPBE in VASP (6 atoms): 822 s on 32 vCPUs (AMD EPYC).", "a relaxation by r²SCAN at the quick settings, in VASP, 25 runs (96 to 98 atoms): 474 to 9,982 s each on 32 vCPUs (AMD EPYC, Intel Xeon).", "the strained host, for its stiffness, by r²SCAN in VASP, 6 runs (6 atoms): 891 to 1,284 s each on 32 vCPUs (AMD EPYC).", "tests of the perfect cell for a distortion and a moment, by r²SCAN in VASP (96 atoms): 3,405 s on 32 vCPUs (Intel Xeon).", "a single point by r²SCAN at the final settings, and on a denser mesh with its density held, in VASP, 12 runs (96 to 98 atoms): 1,790 to 14,640 s each on 32 vCPUs (AMD EPYC, Intel Xeon).", "a search with the learned potential PET-MAD, 13 runs: 29 to 319 s each on 8 vCPUs (AMD EPYC, Intel Xeon).", "a single point by PBEsol at the final settings, in VASP, 7 runs (96 to 98 atoms): 470 to 2,573 s each on 32 vCPUs (AMD EPYC, Intel Xeon).", "a single point by RPBE at the final settings, in VASP, 7 runs (96 to 98 atoms): 646 to 2,889 s each on 32 vCPUs (AMD EPYC, Intel Xeon)."]}